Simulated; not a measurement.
{"material": "P-3m1 CaCd₂As₂(0001) on P6₃/mmc WS₂(0001)", "family": "junctions of semiconductors and insulators", "design": {"substrate": "WS2", "film": "CaCd2As2", "fit": 1}, "method": "One abrupt interface between two stoichiometric slabs in vacuum, at 0 K, with the film strained to the substrate. Indices are on the axes of each space group's standard setting. Each crystal was relaxed beforehand in r²SCAN+rVV10 in VASP. The learned potential PET-MAD ranked its faces and endings, and with D3 chose the arrangement, and but for magnetic metals and some other magnets set the film's thinning and inner displacements and each slab's far face, which DFT holds as they are. r²SCAN+rVV10 in our DFT code (PAW, 480 eV, dipole correction) relaxed up to 6 Å on each side of the interface, and the same atoms of each slab alone, for up to three pairs of endings. The values are those of the pair with the highest work of separation less the cost of its two cuts, which is the potential's less what the bare slabs gain in DFT. Band edges are those of the unstrained bulk crystals in HSE06, plus any spin–orbit shift from r²SCAN in VASP, lined up by the atoms' potentials in each slab's middle, and followed to the interface along any field there.", "check_against_measurements": {"summary": "The valence offsets were compared with published measurements on 103 pairs, whatever face was measured, and the conduction offsets on 40, many of them derived from measured gaps. They were 0.91 and 0.93 eV off (root mean square). Half of the valence offsets were within 0.38 eV, but 19 missed by over 1 eV, and the worst by 3.9 eV. Sorted afterwards, those with a face that is said to be made neutral by a partly filled plane, or with a warning of a field, did no better than predicting no change, and those with a gap of over 6 eV were about 1.2 eV off. The work and the dipole are unchecked. About a fifth of the library was added after this comparison: most of its magnets, ordered alloys and semimetals, every crystal of over 24 atoms, and those with Pr, Nd or a noble gas.", "properties": {"valence offset": {"bar": "missed, with a mean error in a change of 0.92 eV, against a bar of 0.35 and 1.76 for predicting no change", "least_change_taken_as_resolved": "0.95 eV"}, "conduction offset": {"bar": "missed, with a mean error in a change of 0.70 eV, against a bar of 0.35 and 1.42 for predicting no change", "least_change_taken_as_resolved": "0.95 eV"}}}, "warnings": ["Nothing tests how far the two crystals would react in time, or whether this interface could be grown. Other faces, endings or oxygen contents can give very different values."], "caution": "Some of these results are doubtful; see the notes after them.", "substrate": {"formula": "WS2", "space_group": "P6_3/mmc", "lattice_lengths_A": [3.167, 3.167, 12.419], "face": "(0001)", "cells_in_the_ending": 1, "outer_planes_before_relaxing": "S, W at 1.6 Å", "on_the_relaxed_bare_face": "each element's outermost atom lies at a depth of 0.0 Å for S and 1.6 Å for W", "hse06_gap_eV": 1.5, "r2scan_rvv10_gap_without_spin_orbit_coupling_eV": 1.11, "spin_orbit_coupling_included": true, "bare_ionisation_energy_eV": 5.46, "bare_electron_affinity_eV": 3.95}, "film": {"formula": "CaCd2As2", "space_group": "P-3m1", "lattice_lengths_A": [4.398, 4.398, 7.155], "face": "(0001)", "cells_in_the_ending": 1, "outer_planes_before_relaxing": "Cd, As at 0.9 Å, Ca at 2.6 Å", "on_the_relaxed_bare_face": "each element's outermost atom lies at a depth of 0.0 Å for Cd, 0.8 Å for As and 2.6 Å for Ca", "note": "The lattice lengths are the unstrained crystal's, and the bare levels the strained film's.", "hse06_gap_eV": 0.91, "r2scan_rvv10_gap_without_spin_orbit_coupling_eV": 0.77, "spin_orbit_coupling_included": true, "bare_ionisation_energy_eV": 3.7, "bare_electron_affinity_eV": 2.79}, "fit": "4 cells of CaCd₂As₂(0001) on 7 of WS₂(0001), with [2-1-10] along [5-4-10], in 60.8 Å² and 164 atoms; the film is strained by −4.7% and −4.7% in the plane and +3.5% along its normal", "values": {"valence_offset_eV": 1.04, "conduction_offset_eV": 0.44, "work_of_separation_J_per_m2": 0.47, "shortest_distance_across_A": 2.89, "interface_dipole_eV": -0.72, "alignment": "staggered (type II), with the lower conduction edge in WS₂ and the higher valence edge in CaCd₂As₂"}, "standard_errors": {}, "definitions": {"valence_offset_eV": "The film's valence edge less the substrate's.", "conduction_offset_eV": "The film's conduction edge less the substrate's.", "work_of_separation_J_per_m2": "The energy to part the interface into two relaxed slabs, with the film still strained.", "shortest_distance_across_A": "The shortest distance between an atom of the substrate and one of the film.", "interface_dipole_eV": "How far joining raises the film's levels against the substrate's, from where a common vacuum level puts them."}, "search": ["the learned potential PET-MAD, with D3's dispersion, relaxed 32 placings, and has a work of separation of 0.77 J/m² for this one", "WS₂ ends, before relaxing and in one cell of its face, in S, W at 1.6 Å", "CaCd₂As₂ ends, before relaxing and in one cell of its face, in Cd, As at 0.9 Å, Ca at 2.6 Å"], "other_endings": [], "bonding": "shortest distance across 2.89 Å (Cd–S, the film's atom first); contacts within 1.17 times their covalent radii and 0.7 Å of both atoms' shortest: Cd–S 3.3 per nm² at 2.89–2.91 Å", "structure": {"cell_A": [[-1.584, 8.229, 0.0], [-6.335, -5.486, 0.0], [0.0, 0.0, 64.8]], "symbols": "S W S S W S S W S S W S S W S S W S S W S S W S S W S S W S S W S S W S S W S S W S S W S S W S S W S S W S S W S S W S S W S S W S S W S S W S S W S S W S S W S S W S Cd As Ca As Cd Cd As Ca As Cd Cd As Ca As Cd Cd As Ca As Cd Cd As Ca As Cd Cd As Ca As Cd Cd As Ca As Cd Cd As Ca As Cd Cd As Ca As Cd Cd As Ca As Cd Cd As Ca As Cd Cd As Ca As Cd Cd As Ca As Cd Cd As Ca As Cd Cd As Ca As Cd Cd As Ca As Cd", "substrate_atoms": 84, "positions_from_the_learned_potential_A": [[-3.17, -1.83, 6.51], [-4.75, -0.92, 8.07], [-3.17, -1.83, 9.63], [-4.75, -0.91, 12.68], [-3.17, -1.83, 14.24], [-4.75, -0.91, 15.81], [-3.17, -1.83, 18.89], [-4.75, -0.91, 20.45], [-3.17, -1.83, 22.02], [-4.75, -0.9, 25.08], [-3.18, -1.83, 26.65], [-4.77, -0.89, 28.2], [-4.75, 0.91, 6.51], [-6.34, 1.83, 8.07], [-4.75, 0.91, 9.63], [-6.33, 1.83, 12.68], [-4.75, 0.91, 14.24], [-6.33, 1.83, 15.81], [-4.75, 0.91, 18.89], [-6.33, 1.83, 20.45], [-4.75, 0.91, 22.02], [-6.33, 1.83, 25.07], [-4.75, 0.93, 26.65], [-6.35, 1.84, 28.2], [-1.58, 0.91, 6.51], [-3.17, 1.83, 8.07], [-1.58, 0.91, 9.63], [-3.17, 1.83, 12.68], [-1.58, 0.91, 14.24], [-3.17, 1.83, 15.81], [-1.58, 0.91, 18.89], [-3.17, 1.83, 20.45], [-1.58, 0.91, 22.02], [-3.16, 1.83, 25.08], [-1.57, 0.92, 26.65], [-3.15, 1.85, 28.2], [-3.17, 3.66, 6.51], [-4.75, 4.57, 8.07], [-3.17, 3.66, 9.63], [-4.75, 4.57, 12.68], [-3.17, 3.66, 14.24], [-4.75, 4.57, 15.81], [-3.17, 3.66, 18.89], [-4.75, 4.57, 20.45], [-3.17, 3.66, 22.02], [-4.75, 4.58, 25.07], [-3.17, 3.66, 26.63], [-4.75, 4.56, 28.2], [-6.33, 3.66, 6.51], [-6.34, -3.66, 8.07], [-6.33, 3.66, 9.63], [-6.33, -3.66, 12.68], [-6.33, 3.66, 14.24], [-6.33, -3.66, 15.81], [-6.33, 3.66, 18.89], [-6.33, -3.66, 20.45], [-6.33, 3.66, 22.02], [-6.34, -3.66, 25.07], [-6.34, 3.66, 26.62], [-6.32, -3.64, 28.2], [-6.33, -1.83, 6.51], [-1.58, 4.57, 8.07], [-6.33, -1.83, 9.63], [-1.58, 4.57, 12.68], [-6.33, -1.83, 14.24], [-1.58, 4.57, 15.81], [-6.33, -1.83, 18.89], [-1.58, 4.57, 20.45], [-6.33, -1.83, 22.02], [-1.58, 4.58, 25.05], [-6.34, -1.82, 26.63], [-1.59, 4.58, 28.17], [-1.58, 6.4, 6.51], [-1.58, -0.92, 8.07], [-1.58, 6.4, 9.63], [-1.58, -0.91, 12.68], [-1.58, 6.4, 14.24], [-1.58, -0.91, 15.81], [-1.58, 6.4, 18.89], [-1.58, -0.91, 20.45], [-1.58, 6.4, 22.02], [-1.59, -0.91, 25.08], [-1.58, 6.4, 26.63], [-1.58, -0.93, 28.2], [-3.94, -2.21, 58.29], [-5.52, -0.38, 57.54], [-6.31, -2.66, 55.71], [-3.94, -2.21, 53.97], [-5.52, -0.38, 52.98], [-3.94, -2.21, 51.08], [-5.52, -0.38, 50.06], [-6.31, -2.67, 48.33], [-3.93, -2.21, 46.59], [-5.52, -0.38, 45.57], [-3.94, -2.21, 43.68], [-5.52, -0.38, 42.66], [-6.31, -2.67, 40.92], [-3.93, -2.21, 39.19], [-5.52, -0.38, 38.17], [-3.94, -2.21, 36.28], [-5.52, -0.38, 35.31], [-6.31, -2.65, 33.51], [-3.91, -2.22, 31.85], [-5.49, -0.41, 30.88], [-4.73, 1.91, 58.29], [-6.31, 3.74, 57.54], [-7.1, 1.45, 55.71], [-4.73, 1.91, 53.97], [-6.31, 3.74, 52.98], [-4.73, 1.91, 51.08], [-6.31, 3.73, 50.06], [-7.1, 1.45, 48.33], [-4.73, 1.91, 46.59], [-6.31, 3.74, 45.57], [-4.73, 1.91, 43.68], [-6.31, 3.73, 42.66], [-7.1, 1.45, 40.92], [-4.73, 1.91, 39.19], [-6.31, 3.74, 38.17], [-4.73, 1.91, 36.28], [-6.31, 3.73, 35.31], [-7.13, 1.44, 33.51], [-4.76, 1.89, 31.84], [-6.31, 3.74, 30.89], [-0.77, 0.54, 58.29], [-2.35, 2.36, 57.54], [-3.14, 0.08, 55.71], [-0.77, 0.54, 53.97], [-2.35, 2.36, 52.98], [-0.77, 0.53, 51.08], [-2.35, 2.36, 50.06], [-3.14, 0.08, 48.33], [-0.77, 0.54, 46.59], [-2.35, 2.36, 45.57], [-0.77, 0.53, 43.68], [-2.35, 2.36, 42.66], [-3.14, 0.08, 40.92], [-0.77, 0.54, 39.19], [-2.35, 2.36, 38.17], [-0.77, 0.53, 36.28], [-2.35, 2.36, 35.31], [-3.15, 0.08, 33.51], [-0.77, 0.56, 31.84], [-2.39, 2.34, 30.88], [-1.56, 4.65, 58.29], [-3.14, 6.48, 57.54], [-3.93, 4.19, 55.71], [-1.56, 4.65, 53.97], [-3.14, 6.48, 52.98], [-1.56, 4.65, 51.08], [-3.14, 6.48, 50.06], [-3.94, 4.19, 48.33], [-1.56, 4.65, 46.59], [-3.14, 6.48, 45.57], [-1.56, 4.65, 43.68], [-3.14, 6.48, 42.66], [-3.94, 4.19, 40.92], [-1.56, 4.65, 39.19], [-3.14, 6.48, 38.17], [-1.56, 4.65, 36.28], [-3.15, 6.48, 35.31], [-3.92, 4.18, 33.5], [-1.56, 4.64, 31.76], [-3.14, 6.51, 30.88]], "relaxed_positions_A": [[-3.17, -1.83, 6.51], [-4.75, -0.92, 8.07], [-3.17, -1.83, 9.63], [-4.75, -0.91, 12.68], [-3.17, -1.83, 14.24], [-4.75, -0.91, 15.81], [-3.17, -1.83, 18.89], [-4.75, -0.91, 20.45], [-3.17, -1.83, 22.02], [-4.75, -0.9, 25.08], [-3.18, -1.83, 26.64], [-4.77, -0.9, 28.2], [-4.75, 0.91, 6.51], [-6.34, 1.83, 8.07], [-4.75, 0.91, 9.63], [-6.33, 1.83, 12.68], [-4.75, 0.91, 14.24], [-6.33, 1.83, 15.81], [-4.75, 0.91, 18.89], [-6.33, 1.83, 20.45], [-4.75, 0.91, 22.02], [-6.33, 1.83, 25.07], [-4.76, 0.93, 26.64], [-6.35, 1.83, 28.21], [-1.58, 0.91, 6.51], [-3.17, 1.83, 8.07], [-1.58, 0.91, 9.63], [-3.17, 1.83, 12.68], [-1.58, 0.91, 14.24], [-3.17, 1.83, 15.81], [-1.58, 0.91, 18.89], [-3.17, 1.83, 20.45], [-1.58, 0.91, 22.02], [-3.16, 1.83, 25.08], [-1.58, 0.92, 26.64], [-3.16, 1.84, 28.2], [-3.17, 3.66, 6.51], [-4.75, 4.57, 8.07], [-3.17, 3.66, 9.63], [-4.75, 4.57, 12.68], [-3.17, 3.66, 14.24], [-4.75, 4.57, 15.81], [-3.17, 3.66, 18.89], [-4.75, 4.57, 20.45], [-3.17, 3.66, 22.02], [-4.76, 4.58, 25.07], [-3.17, 3.66, 26.63], [-4.75, 4.57, 28.21], [-6.33, 3.66, 6.51], [-6.34, -3.66, 8.07], [-6.33, 3.66, 9.63], [-6.33, -3.66, 12.68], [-6.33, 3.66, 14.24], [-6.33, -3.66, 15.81], [-6.33, 3.66, 18.89], [-6.33, -3.66, 20.45], [-6.33, 3.66, 22.02], [-6.34, -3.66, 25.07], [-6.34, 3.66, 26.64], [-6.33, -3.64, 28.21], [-6.33, -1.83, 6.51], [-1.58, 4.57, 8.07], [-6.33, -1.83, 9.63], [-1.58, 4.57, 12.68], [-6.33, -1.83, 14.24], [-1.58, 4.57, 15.81], [-6.33, -1.83, 18.89], [-1.58, 4.57, 20.45], [-6.33, -1.83, 22.02], [-1.59, 4.58, 25.05], [-6.34, -1.82, 26.63], [-1.59, 4.58, 28.18], [-1.58, 6.4, 6.51], [-1.58, -0.92, 8.07], [-1.58, 6.4, 9.63], [-1.58, -0.91, 12.68], [-1.58, 6.4, 14.24], [-1.58, -0.91, 15.81], [-1.58, 6.4, 18.89], [-1.58, -0.91, 20.45], [-1.58, 6.4, 22.02], [-1.59, -0.91, 25.08], [-1.59, 6.4, 26.63], [-1.59, -0.93, 28.2], [-3.94, -2.21, 58.41], [-5.52, -0.38, 57.66], [-6.31, -2.67, 55.82], [-3.94, -2.21, 54.09], [-5.52, -0.38, 53.09], [-3.94, -2.21, 51.2], [-5.52, -0.38, 50.18], [-6.31, -2.67, 48.44], [-3.94, -2.21, 46.71], [-5.52, -0.38, 45.69], [-3.94, -2.21, 43.8], [-5.52, -0.38, 42.77], [-6.31, -2.67, 41.04], [-3.94, -2.21, 39.31], [-5.52, -0.38, 38.28], [-3.94, -2.21, 36.39], [-5.52, -0.38, 35.39], [-6.31, -2.66, 33.63], [-3.92, -2.22, 31.89], [-5.5, -0.4, 30.98], [-4.73, 1.9, 58.41], [-6.31, 3.73, 57.66], [-7.1, 1.45, 55.82], [-4.73, 1.9, 54.09], [-6.31, 3.73, 53.09], [-4.73, 1.9, 51.2], [-6.31, 3.73, 50.18], [-7.1, 1.45, 48.44], [-4.73, 1.9, 46.71], [-6.31, 3.73, 45.69], [-4.73, 1.9, 43.8], [-6.31, 3.73, 42.77], [-7.1, 1.45, 41.04], [-4.73, 1.9, 39.31], [-6.31, 3.73, 38.28], [-4.73, 1.9, 36.39], [-6.31, 3.74, 35.39], [-7.12, 1.44, 33.63], [-4.75, 1.88, 31.87], [-6.31, 3.73, 31.04], [-0.77, 0.53, 58.41], [-2.35, 2.36, 57.66], [-3.14, 0.08, 55.82], [-0.77, 0.53, 54.09], [-2.35, 2.36, 53.09], [-0.77, 0.53, 51.2], [-2.35, 2.36, 50.18], [-3.15, 0.07, 48.44], [-0.77, 0.53, 46.71], [-2.35, 2.36, 45.69], [-0.77, 0.53, 43.8], [-2.35, 2.36, 42.77], [-3.15, 0.07, 41.04], [-0.77, 0.53, 39.31], [-2.35, 2.36, 38.28], [-0.77, 0.53, 36.39], [-2.35, 2.36, 35.39], [-3.15, 0.07, 33.64], [-0.78, 0.54, 31.87], [-2.38, 2.35, 30.98], [-1.56, 4.65, 58.41], [-3.15, 6.47, 57.66], [-3.94, 4.19, 55.82], [-1.56, 4.65, 54.09], [-3.14, 6.48, 53.09], [-1.56, 4.65, 51.2], [-3.15, 6.47, 50.18], [-3.94, 4.19, 48.44], [-1.56, 4.65, 46.71], [-3.14, 6.48, 45.69], [-1.56, 4.65, 43.8], [-3.15, 6.47, 42.77], [-3.94, 4.19, 41.04], [-1.56, 4.65, 39.31], [-3.14, 6.48, 38.28], [-1.56, 4.65, 36.39], [-3.15, 6.48, 35.39], [-3.93, 4.18, 33.63], [-1.56, 4.64, 31.8], [-3.15, 6.5, 30.98]], "largest_force_eV_per_A": 0.015}, "notes_on_the_results": {"warnings": ["In the slab of CaCd₂As₂, the elements' potentials have shifted from the bulk's by amounts that differ by 0.37 eV, and their mean places its edges.", "The joined cell has next to no gap in r²SCAN, so the offsets depend on how the states there are filled."]}, "run_times": ["structure search with the learned potential PET-MAD and D3 (164 atoms): 105 s on 16 vCPUs (Intel Xeon).", "r²SCAN+rVV10 potentials and edges of a bulk crystal in our DFT code, 2 runs (5 to 6 atoms): 4 to 7 s each on 16 vCPUs (AMD EPYC).", "HSE06 band edges of a bulk crystal in our DFT code, 2 runs (5 to 6 atoms): 9 to 10 s each on 16 vCPUs (AMD EPYC).", "r²SCAN+rVV10 relaxation of a slab in our DFT code, 3 runs (80 to 164 atoms): 47 to 459 s each on 16 vCPUs (Intel Xeon).", "r²SCAN+rVV10 single point of a slab in our DFT code (164 atoms): 190 s on 60 vCPUs (Intel Xeon).", "r²SCAN+rVV10 single point of a slab in our DFT code, 2 runs (80 to 84 atoms): 80 to 196 s each on 16 vCPUs (Intel Xeon)."]}